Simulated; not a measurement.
{"formula": "SrSe3", "space_group": "Aea2", "property": "band gap", "method": {"name": "HSE06, without phonons or spin–orbit coupling, but for the values that name the coupling", "program": "dft", "known_error": "In our tests on 150 semiconductors to which it gave 1 to 4 eV, HSE06 missed the measured gap by 0.3 eV on average, and was up to about 1 eV too narrow in ionic ones."}, "notes": ["Coordinates of k are in the reciprocal axes of the conventional cell."], "values": {"band_gap_eV": 1.08, "gap_type": "direct", "valence_top_at": "zone-boundary point k = (0, 1, 0)", "conduction_bottom_at": "zone-boundary point k = (0, 1, 0)", "least_direct_gap_eV": 1.08, "band_gap_with_spin_orbit_eV": 1.08}, "structure": {"cell": {"a": 7.121, "b": 8.467, "c": 7.515}, "sites": [["Sr", "4a", 0, 0, 0], ["Se", "4a", 0, 0, 0.4626], ["Se", "8b", 0.1526, 0.1772, 0.6593]], "relaxed_in": "r²SCAN+rVV10", "starting_structure": "a guess, made by putting other elements into another crystal's structure, and relaxing or resizing it with learned potentials"}, "ground_state": {"method": "r²SCAN+rVV10", "program": "dft", "energy_above_hull_meV_per_atom": 53, "band_gap_eV": 0.51, "magnetic_order": "none"}, "notes_on_the_results": {"notes": ["Spin–orbit coupling doesn't change the gap in r²SCAN on this structure, and so is taken not to change HSE06's.", "The remaining notes are on the crystal's structure and ground state.", "Another structure of this formula, one built by analogy with a form of BaSe₃, in space group P-42_1m, lies 21 meV per atom below the crystal."]}, "run_times": {"this_property": ["HSE06 single point (8 atoms, 64 k-points): 14 s on 16 vCPUs (AMD EPYC).", "r²SCAN single point, 2 runs (8 atoms): 10 s (36 k-points) and 25 s (192 k-points) on 4 vCPUs (Intel Xeon).", "r²SCAN single point with band energies (8 atoms, 96 k-points, bands at 118 k-points): 12 s on 16 vCPUs (AMD EPYC).", "r²SCAN single point with band energies (8 atoms, 96 k-points, bands at 20 k-points): 24 s on 4 vCPUs (Intel Xeon).", "r²SCAN+SOC single point with band energies (8 atoms, 72 k-points, with a search for the band edges over many further k-points): 28 s on 16 vCPUs (AMD EPYC).", "Together these used 18 vCPU-minutes.", "Of these, the runs added for a study of the band edges with spin–orbit coupling (methods run: r²SCAN, r²SCAN+SOC) used 15 vCPU-minutes.", "A calculation may also rest on runs that weren't added for it."]}}